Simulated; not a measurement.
{"reaction": "Co(CH2CHCH2)(CO)3 + CH3OH → Co(CH3O)(CO)3 + CH3CHCH2", "what": "Protolysis in the gas: the CH3O of CH3OH takes the place of CH2CHCH2 on Co, and that leaves with its H.", "abbreviations": {"CH2CHCH2": "allyl"}, "about": "One reaction of two uncharged molecules in the gas. The first is a precursor for atomic layer or chemical vapour deposition, a fragment of one or the product of its earlier exchanges, and the other a co-reactant, etchant, by-product or radical that it may meet. Such reactions run where doses overlap, and are only analogues of those on a surface. The reaction was listed by rule, so the same pair may react faster in another way, and its molecules may never have been made. Each is taken as a monomer, though some, such as BH3 and many of Al's, dimerise. Formulas show which atoms are joined, and no multiple bonds.", "method": {"program": "PySCF 2.15.1, in Gaussian basis sets with density fitting. Elements beyond Kr have scalar-relativistic core potentials, and lighter ones no relativity.", "search": "The learned potential OrbMol-v2 searched each molecule's shapes, conformers and spins. It sought the path from random guesses with the bonds half made, and by drawing the free molecules together, and followed each saddle down on both sides. Isomers of one complex are taken to interconvert freely.", "structures": "The lowest few forms of each molecule and the lowest path's saddles were relaxed in ωB97X-D3(BJ), in def2-TZVP with def2-SVP on C and H. So were that path's intermediates, and the reactants' complex and the deepest one where the potential binds them by over 34 kJ/mol, in one whole spin. That functional also gave the harmonic vibrations (by finite differences), the dipoles, the Mayer bond orders and the Hirshfeld charges, whose free atoms are spherical, spin-restricted Hartree–Fock ones.", "energies": "Single points on those structures in def2-TZVPD, with no counterpoise correction. ωB97M-V is the main method, and each molecule has the spin that is lowest in it. Open shells are unrestricted, and so is a singlet saddle, pair's complex or molecule with a partly filled d shell, where ωB97X-D3(BJ) finds that lower. Those states were tested for stability only in that functional, from which the others start. The d⁰ molecules of Cr, Ru and Os were tested too, unless a doubt says otherwise, but are taken as open shells only where all four functionals prefer that by 8 kJ/mol or more, since exact exchange favours it. Other singlet molecules are restricted and untested. r²SCAN has no exact exchange, and usually puts barriers too low. Spin–orbit coupling is left out, but for the levels of free O, OH and halogen atoms, which are from separate first-order PBE0 runs in our DFT code.", "CCSD(T)": "On restricted Hartree–Fock orbitals with a frozen core, in def2-TZVPP, plus MP2's change on going to def2-QZVPP. It isn't extrapolated to a complete basis. Transition metals' outer s and p shells, and the d shells of Ga to Br and In to I, are correlated in these valence bases with no counterpoise correction, which overbinds their saddles and complexes (by up to 26 kJ/mol, or 39%, in a few tests in MP2).", "thermal_terms": "Ideal gases at 1 bar, of rigid rotors with unscaled harmonic vibrations, each in one conformer. The entropy of modes under about 100 cm⁻¹ is damped by Grimme's formula. All the methods share these terms.", "rates": "Transition-state theory from the free reactants over each saddle, with Eckart's tunnelling. That is in series with their meeting, as hard spheres 5 Å across, and with the products' parting, by detailed balance with such a meeting (or for a single product, with its falling apart at kT/h). They're forward rates, in the limit of high pressure, with any complex in a steady state. An error of 10 kJ/mol changes one eightfold at 300 °C. The shared entropies' error can be tenfold too, and isn't in the spread."}, "known_errors": ["Against measurements on small molecules, ωB97M-V missed three of our five marks. Its reaction enthalpies are off by 7 kJ/mol on average (8%) in 27 cases with no transition metal, which passed, and by 20 (24%) in 14 with one, which missed. Its 16 rates of abstraction are off threefold on average, which passed. Its 12 other rates are off twentyfold, and their changes between like cases by 106%, which missed. The worst are its only two of transition metals: Ti(NMe2)4 with NH3 is ten million times too slow, for no known reason, and Fe(CO)4 with H2, which changes spin, 20,000 times too fast. Its 20 activation energies are off by 7 kJ/mol (42%), which missed. In that order CCSD(T), which lacks that Ti case, is off by 6%, 16%, elevenfold, eightfold and 21%. Four more cases have no calculated rate. Nearly all the rates are of silanes and germanes, and none is of Mo, W, Ru, Rh or Ir, nor of an exchange between centres, a silylation, an addition to an oxo or a transfer of O.", "In 47 random cases with a rate, most of them small, a separate search from other random starts gave one over ten times higher in 1 (2%), by 300,000 times, and over ten times lower in 2.", "DFT refines only the potential's lowest saddle for a stage, unless that fails. "], "molecules": {"Co(CH2CHCH2)(CO)3": {"spin": "singlet", "reacting_bonds": ["Co–C 1.99 Å, order 0.48; summed over that group's 3 donor atoms, 1.93"], "charges_e": ["Co -0.02"], "dipole_D": 1.75, "symmetry_number": 1}, "CH3OH": {"spin": "singlet", "reacting_bonds": ["H–O 0.96 Å, order 0.98"], "dipole_D": 1.78, "symmetry_number": 1}, "Co(CH3O)(CO)3": {"spin": "triplet", "reacting_bonds": ["Co–O 1.79 Å, order 0.85"], "charges_e": ["Co +0.11"], "dipole_D": 1.92, "symmetry_number": 1}, "CH3CHCH2": {"spin": "singlet", "reacting_bonds": ["H–C 1.10 Å, order 0.96"], "dipole_D": 0.39, "symmetry_number": 1}}, "reaction_enthalpy_at_298_K_kJ_mol": {"ωB97M-V": 24.8, "PW6B95-D3(BJ)": 25.8, "PBE0-D3(BJ)": 38.0, "r²SCAN-D4": 73.7, "CCSD(T)": 93.0, "range": "68.2 kJ/mol, 134% of their mean size", "signs": "agree"}, "of_which_zero_point_kJ_mol": -12.4, "reaction_entropy_at_298_K_J_mol_K": 73.4, "ωB97M-V_reaction_free_energy_at_1_bar_kJ_mol": {"100 °C": -1.9, "200 °C": -8.3, "300 °C": -14.5, "400 °C": -20.7}, "paths": [{"whole_spin": "singlet", "tries": 216, "path": "The lowest found. A lower one may exist.", "stages": [{"saddle_between": "the reactants' complex and the products' complex, by descents on the potential, whose saddle is like this one", "imaginary_mode_cm-1": "1362i", "enthalpy_over_the_free_reactants_at_298_K_kJ_mol": {"ωB97M-V": 97.8, "PW6B95-D3(BJ)": 97.2, "PBE0-D3(BJ)": 89.6, "r²SCAN-D4": 82.5, "range": "15.3 kJ/mol, 17% of their mean size", "signs": "agree"}, "of_which_zero_point_kJ_mol": -9.8, "entropy_at_298_K_J_mol_K": -165.5, "parting": ["Co–C 2.17 Å, order 0.55; summed over that group's 3 donor atoms, 0.80", "H–O 1.21 Å, order 0.42"], "forming": ["Co–O 1.94 Å, order 0.53", "H–C 1.39 Å, order 0.54"], "charge_on_the_first_reactants_atoms_e": 0.0, "structure_Å": "Co 0.00 0.00 0.00; C -1.94 0.96 -0.20; H -2.62 0.35 0.40; H -1.86 2.00 0.13; C -1.92 0.73 -1.59; H -1.39 1.47 -2.21; C -2.42 -0.43 -2.22; H -2.39 -0.47 -3.32; H -3.30 -0.90 -1.76; C 1.38 -0.25 -1.17; O 2.23 -0.47 -1.89; C 0.11 -0.64 1.71; O 0.25 -1.02 2.78; C 0.52 1.64 0.41; O 0.83 2.70 0.68; C -1.34 -2.62 0.04; H -2.11 -2.18 0.70; H -1.84 -3.35 -0.62; H -0.60 -3.15 0.65; O -0.70 -1.64 -0.76; H -1.47 -1.23 -1.60"}], "lowest_complexes_found": [{"what": "the products' complex", "enthalpy_over_the_free_reactants_at_298_K_kJ_mol": {"ωB97M-V": 11.6, "PW6B95-D3(BJ)": 19.7, "PBE0-D3(BJ)": 25.1, "r²SCAN-D4": 20.5, "range": "13.5 kJ/mol, 70% of their mean size", "signs": "agree"}, "entropy_at_298_K_J_mol_K": -154.8, "parting": ["Co–C 2.12 Å, order 0.55; summed over that group's 3 donor atoms, 1.09", "H–O 4.36 Å, order 0.00"], "forming": ["Co–O 1.90 Å, order 0.78", "H–C 1.10 Å, order 0.96"], "charge_on_the_first_reactants_atoms_e": 0.23}]}, {"whole_spin": "triplet", "tries": 192, "path": "The lowest found. A lower one may exist.", "stages": [{"saddle_between": "the reactants' complex and the products' complex, by descents on the potential, whose saddle is like this one", "imaginary_mode_cm-1": "978i", "enthalpy_over_the_free_reactants_at_298_K_kJ_mol": {"ωB97M-V": 98.1, "PW6B95-D3(BJ)": 100.0, "PBE0-D3(BJ)": 99.7, "r²SCAN-D4": 140.1, "range": "42.0 kJ/mol, 38% of their mean size", "signs": "agree"}, "of_which_zero_point_kJ_mol": -21.1, "entropy_at_298_K_J_mol_K": -114.0, "parting": ["Co–C 2.46 Å, order 0.37; summed over that group's 3 donor atoms, 0.51", "H–O 1.16 Å, order 0.50"], "forming": ["Co–O 1.98 Å, order 0.40", "H–C 1.46 Å, order 0.49"], "charge_on_the_first_reactants_atoms_e": 0.04, "spin_on_them": 1.9, "structure_Å": "Co 0.00 0.00 0.00; C -2.17 -0.97 0.67; H -2.24 -0.59 1.70; H -1.96 -2.04 0.58; C -2.90 -0.34 -0.33; H -2.95 -0.86 -1.30; C -3.45 0.97 -0.29; H -3.72 1.38 0.69; H -4.09 1.27 -1.12; C 0.03 -1.38 -1.31; O -0.10 -2.22 -2.07; C 0.52 -0.99 1.55; O 0.70 -1.61 2.48; C 1.76 0.84 -0.40; O 2.80 1.23 -0.61; C -0.56 2.97 -0.78; H -0.09 2.88 -1.77; H 0.15 3.45 -0.09; H -1.44 3.63 -0.88; O -0.96 1.71 -0.28; H -2.09 1.52 -0.39"}]}], "rates": {"whole_spin": "triplet", "°C": [100, 200, 300, 400], "log10_rate_constant_cm3_per_molecule_and_s": {"ωB97M-V": [-26.0, -23.1, -21.2, -19.8], "PW6B95-D3(BJ)": [-26.2, -23.3, -21.4, -20.0], "PBE0-D3(BJ)": [-26.2, -23.3, -21.4, -20.0], "r²SCAN-D4": [-31.8, -27.8, -25.0, -23.1], "range": [5.8, 4.7, 3.8, 3.3]}, "ωB97M-V_log10_chance_per_collision": [-16.6, -13.8, -11.9, -10.6], "ωB97M-V_limited_at_300_°C_by": "a saddle", "ωB97M-V_tunnelling_factor_at_the_highest_saddle": [2.0, 1.5, 1.3, 1.2]}, "doubts": ["Some of these results are doubtful; see the notes after them."], "notes_on_the_results": {"doubts": ["CCSD(T) is unsure for Co(CH2CHCH2)(CO)3, whose T1 diagnostic is 0.052.", "The rate is the triplet path's, which the reactants in their lowest spins can reach only by a change of spin. That crossing wasn't calculated, and can make it far slower.", "The singlet path, which the reactants enter with no crossing, gives a log10 rate constant of -23.5 at 300 °C in ωB97M-V, which is what would remain if they never crossed on the way in."]}, "run_times": ["search over shapes, conformers and spins, with the learned potential OrbMol-v2, 4 runs (6 to 15 atoms): 12 to 78 s each on 4 vCPUs (AMD EPYC, Intel Xeon).", "ωB97X-D3(BJ) relaxations and vibrations, and single points in four functionals, in PySCF, 2 runs (12 to 15 atoms): 2,497 to 3,025 s each on 8 vCPUs (AMD EPYC).", "ωB97X-D3(BJ) relaxations and vibrations, and single points in four functionals, in PySCF, 2 runs (6 to 9 atoms): 31 to 117 s each on 4 vCPUs (AMD EPYC).", "search for a reaction's path, with the learned potential OrbMol-v2, 6 runs (21 atoms): 646 to 1,101 s each on 16 vCPUs (AMD EPYC).", "ωB97X-D3(BJ) saddle search and vibrations, and single points in four functionals, in PySCF, 2 runs (21 atoms): 1,755 to 2,495 s each on 16 vCPUs (AMD EPYC).", "ωB97X-D3(BJ) relaxation of a complex, its vibrations, and single points in four functionals, in PySCF (21 atoms): 1,571 s on 16 vCPUs (AMD EPYC).", "CCSD(T) in a triple-zeta basis, and MP2 in that and a quadruple-zeta one, in PySCF, 2 runs (12 to 15 atoms): 4,518 to 18,812 s each on 32 vCPUs (AMD EPYC).", "CCSD(T) in a triple-zeta basis, and MP2 in that and a quadruple-zeta one, in PySCF, 2 runs (6 to 9 atoms): 21 to 78 s each on 4 vCPUs (AMD EPYC, Intel Xeon)."]}